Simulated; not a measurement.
{"material": "Pm-3m SrTiO₃(110) on Cmce P(010)", "family": "junctions of semiconductors and insulators", "design": {"substrate": "P", "film": "SrTiO3", "fit": 1}, "method": "One abrupt interface between two stoichiometric slabs in vacuum, at 0 K, with the film strained to the substrate. Indices are on the axes of each space group's standard setting. Each crystal was relaxed beforehand in r²SCAN+rVV10 in VASP. The learned potential PET-MAD ranked its faces and endings, and with D3 chose the arrangement, and but for magnetic metals and some other magnets set the film's thinning and inner displacements and each slab's far face, which DFT holds as they are. r²SCAN+rVV10 in our DFT code (PAW, 480 eV, dipole correction) relaxed up to 6 Å on each side of the interface, and the same atoms of each slab alone, for up to three pairs of endings. The values are those of the pair with the highest work of separation less the cost of its two cuts, which is the potential's less what the bare slabs gain in DFT. Band edges are those of the unstrained bulk crystals in HSE06, plus any spin–orbit shift from r²SCAN in VASP, lined up by the atoms' potentials in each slab's middle, and followed to the interface along any field there.", "check_against_measurements": {"summary": "The valence offsets were compared with published measurements on 103 pairs, whatever face was measured, and the conduction offsets on 40, many of them derived from measured gaps. They were 0.91 and 0.93 eV off (root mean square). Half of the valence offsets were within 0.38 eV, but 19 missed by over 1 eV, and the worst by 3.9 eV. Sorted afterwards, those with a face that is said to be made neutral by a partly filled plane, or with a warning of a field, did no better than predicting no change, and those with a gap of over 6 eV were about 1.2 eV off. The work and the dipole are unchecked. About a fifth of the library was added after this comparison: most of its magnets, ordered alloys and semimetals, every crystal of over 24 atoms, and those with Pr, Nd or a noble gas.", "properties": {"valence offset": {"bar": "missed, with a mean error in a change of 0.92 eV, against a bar of 0.35 and 1.76 for predicting no change", "least_change_taken_as_resolved": "0.95 eV"}, "conduction offset": {"bar": "missed, with a mean error in a change of 0.70 eV, against a bar of 0.35 and 1.42 for predicting no change", "least_change_taken_as_resolved": "0.95 eV"}}}, "known_limit": "Our DFT code often warns that a k-mesh, which is shifted off Γ, lacks the crystal's symmetry. For 107 bulk crystals with that warning, the HSE06 gaps were within 0.1 eV of VASP's. Its effect on the slabs is untested.", "warnings": ["Nothing tests how far the two crystals would react in time, or whether this interface could be grown. Other faces, endings or oxygen contents can give very different values."], "caution": "Some of these results are doubtful; see the notes after them.", "substrate": {"formula": "P", "space_group": "Cmce", "lattice_lengths_A": [3.287, 10.659, 4.484], "face": "(010)", "cells_in_the_ending": 1, "outer_planes_before_relaxing": "P₂, P₂ at 2.1 Å", "hse06_gap_eV": 0.39, "r2scan_rvv10_gap_without_spin_orbit_coupling_eV": 0.01, "spin_orbit_coupling_included": false, "bare_ionisation_energy_eV": 4.66, "bare_electron_affinity_eV": 4.26}, "film": {"formula": "SrTiO3", "space_group": "Pm-3m", "lattice_lengths_A": [3.902, 3.902, 3.902], "face": "(110)", "cells_in_the_ending": 1, "outer_planes_before_relaxing": "O, SrTiO at 1.4 Å, O₂ at 2.8 Å (the cut goes through a plane of O₂, and leaves it partly filled, with O)", "on_the_relaxed_bare_face": "each element's outermost atom lies at a depth of 0.0 Å for O, 1.0 Å for Sr and 1.1 Å for Ti", "note": "The lattice lengths are the unstrained crystal's, and the bare levels the strained film's.", "hse06_gap_eV": 3.34, "r2scan_rvv10_gap_without_spin_orbit_coupling_eV": 2.27, "spin_orbit_coupling_included": true, "bare_ionisation_energy_eV": 7.06, "bare_electron_affinity_eV": 3.73}, "fit": "2 cells of SrTiO₃(110) on 3 of P(010), with [1-10] along [10-1], in 44.2 Å² and 130 atoms; the film is strained by +3.2% and −0.5% in the plane and −0.7% along its normal", "values": {"valence_offset_eV": -3.17, "conduction_offset_eV": -0.23, "work_of_separation_J_per_m2": 0.25, "shortest_distance_across_A": 1.7, "interface_dipole_eV": -0.77, "alignment": "staggered (type II), with the lower conduction edge in SrTiO₃ and the higher valence edge in P"}, "standard_errors": {"valence_offset_eV": 0.2, "conduction_offset_eV": 0.2, "interface_dipole_eV": 0.2}, "definitions": {"valence_offset_eV": "The film's valence edge less the substrate's.", "conduction_offset_eV": "The film's conduction edge less the substrate's.", "work_of_separation_J_per_m2": "The energy to part the interface into two relaxed slabs, with the film still strained.", "shortest_distance_across_A": "The shortest distance between an atom of the substrate and one of the film.", "interface_dipole_eV": "How far joining raises the film's levels against the substrate's, from where a common vacuum level puts them.", "standard_errors": "Rough allowances for tied endings, a field in a slab, charge in r²SCAN's bands or a semimetal's gap on the k-mesh. They aren't statistical, and leave out the method's own error."}, "search": ["the learned potential PET-MAD, with D3's dispersion, relaxed 32 placings, and has a work of separation of 0.44 J/m² for this one", "P ends, before relaxing and in one cell of its face, in P₂, P₂ at 2.1 Å", "SrTiO₃ ends, before relaxing and in one cell of its face, in O, SrTiO at 1.4 Å, O₂ at 2.8 Å (the cut goes through a plane of O₂, and leaves it partly filled, with O)"], "other_endings": [], "bonding": "shortest distance across 1.70 Å (O–P, the film's atom first); contacts within 1.17 times their covalent radii and 0.7 Å of both atoms' shortest: O–P 2.3 per nm² at 1.70 Å, Sr–P 4.5 per nm² at 3.32–3.36 Å", "structure": {"cell_A": [[3.287, 4.484, 0.0], [-6.574, 4.484, 0.0], [0.0, 0.0, 57.6]], "symbols": "P P P P P P P P P P P P P P P P P P P P P P P P P P P P P P P P P P P P P P P P P P P P P P P P P P P P P P P P P P P P O Sr Ti O O O Sr Ti O O O Sr Ti O O O Sr Ti O O O Sr Ti O O O Sr Ti O O O Sr Ti O O O Sr Ti O O O Sr Ti O O O Sr Ti O O O Sr Ti O O O Sr Ti O O O Sr Ti O O O Sr Ti O O", "substrate_atoms": 60, "positions_from_the_learned_potential_A": [[-1.65, 6.38, 6.83], [-3.3, 4.92, 6.83], [-1.65, 7.16, 8.92], [-3.3, 8.62, 8.92], [-3.29, 6.34, 12.14], [-1.64, 4.87, 12.14], [-3.29, 7.11, 14.25], [-4.93, 4.1, 14.25], [-1.64, 6.34, 17.47], [-3.29, 4.87, 17.47], [-1.64, 7.11, 19.58], [-3.29, 8.58, 19.58], [-3.29, 6.34, 22.8], [-1.64, 4.87, 22.8], [-3.29, 7.11, 24.91], [-4.93, 4.1, 24.91], [-1.61, 6.11, 28.02], [-3.26, 4.64, 28.04], [-1.61, 6.89, 30.1], [-3.29, 8.3, 30.19], [-4.94, 6.38, 6.83], [-0.01, 0.44, 6.83], [1.64, 2.67, 8.92], [-0.01, 4.14, 8.92], [-0.0, 1.85, 12.14], [-4.93, 4.87, 12.14], [0.0, 2.63, 14.25], [1.64, 4.1, 14.25], [-4.93, 6.34, 17.47], [-0.0, 0.39, 17.47], [1.64, 2.63, 19.58], [0.0, 4.1, 19.58], [-0.0, 1.85, 22.8], [-4.93, 4.87, 22.8], [0.0, 2.63, 24.91], [1.64, 4.1, 24.91], [-4.95, 6.1, 28.01], [-0.02, 0.14, 28.12], [-4.87, 6.75, 30.13], [0.02, 3.67, 30.33], [-1.65, 1.89, 6.83], [-0.01, 4.92, 6.83], [-1.65, 2.67, 8.92], [-3.3, 4.14, 8.92], [-0.0, 6.34, 12.14], [1.64, 4.87, 12.14], [-3.29, 2.63, 14.25], [-1.64, 4.1, 14.25], [-1.64, 1.85, 17.47], [-0.0, 4.87, 17.47], [-1.64, 2.63, 19.58], [-3.29, 4.1, 19.58], [-0.0, 6.34, 22.8], [1.64, 4.87, 22.8], [-3.29, 2.63, 24.91], [-1.64, 4.1, 24.91], [-1.65, 1.61, 28.24], [-0.0, 4.64, 28.27], [-1.73, 2.37, 30.38], [-3.32, 3.93, 30.17], [0.12, 4.25, 50.77], [2.48, 4.07, 49.71], [-0.64, 3.08, 49.72], [0.7, 1.67, 49.81], [-1.82, 1.63, 48.51], [-0.12, 3.87, 48.18], [0.87, 1.79, 46.95], [0.9, 5.17, 47.0], [2.43, 4.04, 46.99], [-0.01, 4.04, 45.62], [-1.65, 1.8, 45.62], [2.46, 4.04, 44.25], [-0.83, 2.92, 44.25], [0.82, 1.8, 44.25], [-1.65, 1.8, 42.88], [-0.01, 4.04, 42.88], [0.82, 1.8, 41.51], [0.82, 5.16, 41.51], [2.46, 4.04, 41.51], [-0.01, 4.04, 40.14], [-1.65, 1.8, 40.14], [2.46, 4.04, 38.77], [-0.83, 2.92, 38.77], [0.82, 1.8, 38.77], [-1.64, 1.82, 37.3], [0.0, 4.05, 37.36], [0.84, 1.78, 36.11], [0.82, 5.16, 36.06], [2.43, 4.05, 35.99], [-0.04, 3.96, 34.62], [-1.76, 1.69, 34.43], [2.45, 4.04, 33.33], [-0.79, 2.88, 33.4], [0.67, 1.7, 33.21], [0.09, 4.18, 31.83], [-3.17, 6.49, 50.77], [-0.81, 6.31, 49.71], [-3.93, 5.32, 49.72], [-2.59, 3.92, 49.81], [-5.11, 3.87, 48.51], [-3.41, 6.11, 48.18], [-2.42, 4.04, 46.95], [-2.38, 7.41, 47.0], [-0.85, 6.28, 46.99], [-3.29, 6.28, 45.62], [-4.94, 4.04, 45.62], [-0.83, 6.28, 44.25], [-4.12, 5.16, 44.25], [-2.47, 4.04, 44.25], [-4.94, 4.04, 42.88], [-3.29, 6.28, 42.88], [-2.47, 4.04, 41.51], [-2.47, 7.4, 41.51], [-0.83, 6.28, 41.51], [-3.29, 6.28, 40.14], [-4.94, 4.04, 40.14], [-0.83, 6.28, 38.77], [-4.12, 5.16, 38.77], [-2.47, 4.04, 38.77], [-4.89, 4.08, 37.27], [-3.25, 6.35, 37.47], [-2.48, 4.04, 36.1], [-2.45, 7.41, 36.0], [-0.85, 6.24, 35.96], [-3.52, 6.03, 34.93], [-5.14, 3.79, 34.41], [-0.85, 6.25, 33.24], [-3.98, 5.24, 33.35], [-2.52, 3.96, 33.3], [-3.21, 6.48, 32.4]], "relaxed_positions_A": [[-1.65, 6.38, 6.83], [-3.3, 4.92, 6.83], [-1.65, 7.16, 8.92], [-3.3, 8.62, 8.92], [-3.29, 6.34, 12.14], [-1.64, 4.87, 12.14], [-3.29, 7.11, 14.25], [-4.93, 4.1, 14.25], [-1.64, 6.34, 17.47], [-3.29, 4.87, 17.47], [-1.64, 7.11, 19.58], [-3.29, 8.58, 19.58], [-3.29, 6.34, 22.8], [-1.64, 4.87, 22.8], [-3.29, 7.11, 24.91], [-4.93, 4.1, 24.91], [-1.63, 6.18, 27.97], [-3.3, 4.74, 28.05], [-1.63, 6.92, 30.1], [-3.31, 8.35, 30.16], [-4.94, 6.38, 6.83], [-0.01, 0.44, 6.83], [1.64, 2.67, 8.92], [-0.01, 4.14, 8.92], [0.0, 1.85, 12.14], [-4.93, 4.87, 12.14], [0.0, 2.63, 14.25], [1.64, 4.1, 14.25], [-4.93, 6.34, 17.47], [0.0, 0.39, 17.47], [1.64, 2.63, 19.58], [0.0, 4.1, 19.58], [0.0, 1.85, 22.8], [-4.93, 4.87, 22.8], [0.0, 2.63, 24.91], [1.64, 4.1, 24.91], [-4.98, 6.2, 28.05], [-0.06, 0.25, 28.09], [-4.99, 6.93, 30.16], [-0.02, 4.0, 30.46], [-1.65, 1.89, 6.83], [-0.01, 4.92, 6.83], [-1.65, 2.67, 8.92], [-3.3, 4.14, 8.92], [0.0, 6.34, 12.14], [1.64, 4.87, 12.14], [-3.29, 2.63, 14.25], [-1.64, 4.1, 14.25], [-1.64, 1.85, 17.47], [0.0, 4.87, 17.47], [-1.64, 2.63, 19.58], [-3.29, 4.1, 19.58], [0.0, 6.34, 22.8], [1.64, 4.87, 22.8], [-3.29, 2.63, 24.91], [-1.64, 4.1, 24.91], [-1.7, 1.71, 28.15], [-0.01, 4.73, 27.94], [-1.71, 2.5, 30.35], [-3.35, 3.96, 30.19], [0.15, 4.2, 50.86], [2.52, 4.02, 49.8], [-0.6, 3.03, 49.81], [0.74, 1.63, 49.9], [-1.78, 1.58, 48.6], [-0.09, 3.82, 48.27], [0.91, 1.75, 47.04], [0.94, 5.12, 47.09], [2.47, 3.99, 47.08], [0.03, 3.99, 45.71], [-1.61, 1.75, 45.71], [2.5, 3.99, 44.34], [-0.79, 2.87, 44.34], [0.85, 1.75, 44.34], [-1.61, 1.75, 42.97], [0.03, 3.99, 42.97], [0.85, 1.75, 41.6], [0.85, 5.11, 41.6], [2.5, 3.99, 41.6], [0.03, 3.99, 40.23], [-1.61, 1.75, 40.23], [2.5, 3.99, 38.86], [-0.79, 2.87, 38.86], [0.85, 1.75, 38.86], [-1.6, 1.79, 37.38], [0.05, 4.02, 37.51], [0.88, 1.72, 36.19], [0.89, 5.09, 36.14], [2.45, 4.0, 36.09], [-0.08, 3.82, 34.85], [-1.81, 1.56, 34.5], [2.47, 3.97, 33.38], [-0.74, 2.83, 33.51], [0.7, 1.61, 33.41], [0.08, 4.03, 32.15], [-3.13, 6.44, 50.86], [-0.77, 6.26, 49.8], [-3.89, 5.28, 49.81], [-2.55, 3.87, 49.9], [-5.07, 3.82, 48.6], [-3.37, 6.06, 48.27], [-2.38, 3.99, 47.04], [-2.35, 7.36, 47.09], [-0.82, 6.23, 47.08], [-3.26, 6.23, 45.71], [-4.9, 3.99, 45.71], [-0.79, 6.23, 44.34], [-4.08, 5.11, 44.34], [-2.43, 3.99, 44.34], [-4.9, 3.99, 42.97], [-3.26, 6.23, 42.97], [-2.43, 3.99, 41.6], [-2.43, 7.35, 41.6], [-0.79, 6.23, 41.6], [-3.26, 6.23, 40.23], [-4.9, 3.99, 40.23], [-0.79, 6.23, 38.86], [-4.08, 5.11, 38.86], [-2.43, 3.99, 38.86], [-4.87, 4.02, 37.38], [-3.24, 6.29, 37.58], [-2.43, 3.98, 36.17], [-2.38, 7.32, 36.09], [-0.84, 6.19, 36.09], [-3.48, 5.99, 35.04], [-5.12, 3.72, 34.52], [-0.81, 6.2, 33.29], [-3.94, 5.19, 33.46], [-2.52, 3.9, 33.46], [-3.17, 6.41, 32.5]], "largest_force_eV_per_A": 0.053}, "notes_on_the_results": {"warnings": ["r²SCAN all but closes P's gap, so its edges are less sure.", "The slab of SrTiO₃ carries a field, by which its levels are put 0.15 eV lower at the interface than in its middle. The values are less sure for that.", "SrTiO₃'s bare levels, and so the dipole, are those of its partly filled plane, and may be far from a real surface's. So may the line-up, where the crystals hardly bond.", "In r²SCAN's narrower gaps the two crystals' bands overlap, so charge that passes between them may make the offsets too small."]}, "run_times": ["structure search with the learned potential PET-MAD and D3 (130 atoms): 342 s on 16 vCPUs (AMD EPYC).", "r²SCAN+rVV10 potentials and edges of a bulk crystal in our DFT code, 2 runs (4 to 5 atoms): 4 to 6 s each on 16 vCPUs (AMD EPYC).", "HSE06 band edges of a bulk crystal in our DFT code, 2 runs (4 to 5 atoms): 5 to 7 s each on 16 vCPUs (AMD EPYC, Intel Xeon).", "r²SCAN+rVV10 relaxation of a slab in our DFT code, 3 runs (60 to 130 atoms): 51 to 499 s each on 16 vCPUs (AMD EPYC, Intel Xeon).", "r²SCAN+rVV10 single point of a slab in our DFT code, 3 runs (60 to 130 atoms): 42 to 184 s each on 16 vCPUs (AMD EPYC, Intel Xeon)."]}